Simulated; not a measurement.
{"property": "how strain changes a point defect's energies", "host": "silicon", "formula": "Si", "defect": "O on a site of Si", "symbol": "O_Si", "method": "Plane-wave PAW DFT, in a supercell of 256 sites with one k-point away from Γ, Gaussian smearing of 0.01 eV and no symmetry, at 0 K and without vibrations, dispersion or spin–orbit coupling. Each charge starts from its own lowest site, structure and spin, which a search of many sites, rebonded shapes and random moves had found in r²SCAN and HSE06, without strain. Other low shapes or spins were tried again here, and any that came lower was taken. HSE06 relaxed the atoms to 0.005 eV/Å without strain, and to 0.01 at each strain of the series. DD-r²SCAN and r²SCAN each moved the atoms again, without strain. Each method has its own lattice and elastic constants, and its cutoff's middle is 510 eV in HSE06, 570 eV in DD-r²SCAN and 570 eV in r²SCAN. DD-r²SCAN is a dielectric-dependent global hybrid on r²SCAN, whose 8.5% of exact exchange is the inverse of r²SCAN's optical permittivity. G₀W₀ gives only the slope of the host's gap, on r²SCAN's orbitals and lattice and among 6×6×6 k-points, and warned that its gap or screening isn't converged. Each relaxed cell was searched for lower electronic states, with an open shell's net spin held. A strained one starts from the unstrained structure and magnetic order, so another form may come lower under strain. Dipoles come from the stress less the perfect supercell's, averaged over the defect's own symmetry. Charged formation energies have Kumagai and Oba's correction, with r²SCAN's static permittivity and its slope in the strain. Their dipoles take the band edge's own slope, in place of the program's estimated offset.", "known_error": "Against measurements, and as a share of their mean size, HSE06 missed the volumes of 12 dopants in Si, Ge, GaAs and diamond by 20% on average, the pressure shifts of 16 levels in Si, Ge, GaAs and InP by 19%, and the traceless dipoles of 6 defects in Si and diamond by 26%, with every clear sign right. Most of those levels' shifts are largely the band's own. No other host was checked, and so no oxide or nitride.", "definitions": "Strain and stress are positive in tension. The conventional cell's a lies along x and its b in the plane of x and y, and tensors are listed as xx, yy, zz, yz, xz and xy. The elastic dipole is minus the formation energy's slope in the strain, with the atoms' chemical potentials fixed. The relaxation volume is that energy's slope in the pressure, where 1 Å³ is 6.24 meV/GPa. It's the crystal's change of volume at a fixed number of sites. An atom's listed neighbours are only its nearest, and may leave out bonds that are over about a tenth longer. A charged defect's values depend on where its electrons go, and have the Fermi level tied to the valence band's top unless they name the conduction band. Where a strain splits either edge, dipoles and slopes take its mean, while the series takes the highest valence state and the lowest conduction one. Under biaxial strain the crystal is a film on the named plane with a free face, and under uniaxial stress a bar along the named direction with free sides, both by linear elasticity. Slopes are for the printed orientation under each equivalent plane or direction. The series takes at each sign the one that lowers the energy most, as if the defect could turn. Each charge is oriented and turned by itself, so the difference of two charges' printed slopes needn't be a level's.", "notes": [], "host_crystal": {"space_group": "Fd-3m", "a_b_c_Å": {"HSE06": [5.439, 5.439, 5.439], "DD-r²SCAN": [5.438, 5.438, 5.438], "r²SCAN": [5.444, 5.444, 5.444]}, "volume_per_atom_Å3": {"HSE06": 20.11, "DD-r²SCAN": 20.1, "r²SCAN": 20.17}, "bulk_modulus_GPa": {"HSE06": 98, "DD-r²SCAN": 99, "r²SCAN": 97}, "elastic_constants_in_HSE06_GPa": {"C11": 169, "C12": 63, "C44": 81}, "band_gap_eV": {"HSE06": 1.14, "DD-r²SCAN": 1.13, "r²SCAN": 0.77}, "gap_under_pressure_meV_per_GPa": {"HSE06": -17.8, "DD-r²SCAN": -17.0, "r²SCAN": -17.7, "G₀W₀": -15.4}, "dipole_to_add_per_unit_charge_for_the_conduction_band_in_HSE06_eV": [-1.7, -1.7, -1.7, 0.0, 0.0, 0.0]}, "states": [{"charge": 1, "net_spin_μB": 1, "structure_in_HSE06": {"point_group_within_0.04_Å": "m", "in_words": "One O has 2 Si at 1.70 Å, and lies 0.84 Å from a site of Si, which in the perfect crystal has 4 neighbours at a mean 2.35 Å. The host's other largest moves are Si by 0.36 Å, Si by 0.33 Å and Si by 0.33 Å. The largest moments, in μB, are 0.38 on Si and 0.16 on Si.", "nearest_atoms_Å": ["O 0.00 0.00 0.00", "Si 1.10 1.16 0.59", "Si -1.16 -1.10 0.59", "Si -1.51 1.51 -2.36", "Si 1.53 -1.53 -2.43"]}, "Bader_charges_and_volumes_in_HSE06": "O -1.70 e and 17.4 Å³", "elastic_dipole_eV": {"HSE06": [-5.8, -5.8, 3.3, -0.6, 0.6, -5.7], "DD-r²SCAN": [-6.1, -6.1, 3.3, 0.0, 0.0, -5.4], "r²SCAN": [-6.0, -6.0, 3.2, 0.0, 0.0, -5.2]}, "relaxation_volume_Å3": {"HSE06": -4.6, "DD-r²SCAN": -4.8, "r²SCAN": -4.8}, "relaxation_volume_with_the_Fermi_level_at_the_conduction_band_Å3": {"HSE06": -7.4, "DD-r²SCAN": -7.5, "r²SCAN": -7.7}, "slopes_of_the_formation_energy": {"meV_per_%_of_biaxial_strain": {"(0 0 1)": {"HSE06": 141, "DD-r²SCAN": 147, "r²SCAN": 142}, "(0 1 0), (1 0 0)": {"HSE06": -18, "DD-r²SCAN": -17, "r²SCAN": -16}}, "meV_per_%_of_strain_under_uniaxial_stress": {"[1 1 0]": {"HSE06": 127, "DD-r²SCAN": 126, "r²SCAN": 122}, "[1 -1 0]": {"HSE06": 5, "DD-r²SCAN": 12, "r²SCAN": 11}, "[1 0 -1], [0 1 1]": {"HSE06": -2, "DD-r²SCAN": -8, "r²SCAN": -7}, "[1 0 1], [0 1 -1]": {"HSE06": -14, "DD-r²SCAN": -8, "r²SCAN": -7}}}}, {"charge": 0, "net_spin_μB": 0, "structure_in_HSE06": {"point_group_within_0.04_Å": "mm2", "in_words": "One O lies between the sites, with 2 Si at 1.69 Å. A site of Si, which in the perfect crystal has 4 neighbours at a mean 2.35 Å, is empty, with 4 Si at 2.12 to 2.23 Å from its middle. The host's other largest moves are Si by 0.41 Å, Si by 0.41 Å, Si by 0.34 Å and Si by 0.34 Å.", "nearest_atoms_Å": ["O 0.00 0.00 0.54", "Si 1.15 1.15 0.99", "Si -1.15 -1.15 0.99", "Si 1.08 -1.08 -2.02", "Si -1.08 1.08 -2.02"]}, "Bader_charges_and_volumes_in_HSE06": "O -1.72 e and 15.5 Å³", "elastic_dipole_eV": {"HSE06": [-16.1, -16.1, 3.3, 0.0, 0.0, 0.8], "DD-r²SCAN": [-15.0, -15.0, 3.7, 0.0, 0.0, 0.1], "r²SCAN": [-13.8, -13.8, 3.6, 0.0, 0.0, -0.4]}, "relaxation_volume_Å3": {"HSE06": -15.8, "DD-r²SCAN": -14.2, "r²SCAN": -13.3}, "slopes_of_the_formation_energy": {"meV_per_%_of_biaxial_strain": {"(0 0 1)": {"HSE06": 347, "DD-r²SCAN": 327, "r²SCAN": 302}, "(0 1 0), (1 0 0)": {"HSE06": 9, "DD-r²SCAN": 3, "r²SCAN": 1}}, "meV_per_%_of_strain_under_uniaxial_stress": {"[1 1 0]": {"HSE06": 153, "DD-r²SCAN": 151, "r²SCAN": 146}, "[1 -1 0]": {"HSE06": 171, "DD-r²SCAN": 155, "r²SCAN": 137}, "[1 0 -1], [0 1 1], [1 0 1], [0 1 -1]": {"HSE06": 4, "DD-r²SCAN": 2, "r²SCAN": 1}}}}, {"charge": -1, "net_spin_μB": 1, "structure_in_HSE06": {"point_group_within_0.04_Å": "mm2", "in_words": "One O lies between the sites, with 2 Si at 1.67 Å. A site of Si, which in the perfect crystal has 4 neighbours at a mean 2.35 Å, is empty, with 4 Si at 2.20 to 2.21 Å from its middle. The host's other largest moves are Si by 0.33 Å and Si by 0.33 Å. The largest moments, in μB, are 0.25 on Si and 0.24 on Si.", "nearest_atoms_Å": ["O 0.00 0.00 -0.56", "Si 1.15 -1.15 -0.94", "Si -1.15 1.15 -0.94", "Si 1.22 1.22 1.94", "Si -1.22 -1.22 1.94"]}, "Bader_charges_and_volumes_in_HSE06": "O -1.72 e and 15.4 Å³", "elastic_dipole_eV": {"HSE06": [-11.3, -11.3, 1.2, 0.0, 0.0, 5.5], "DD-r²SCAN": [-11.1, -11.1, 1.4, 0.0, 0.0, 5.6], "r²SCAN": [-10.8, -10.8, 1.3, 0.0, 0.0, 5.5]}, "relaxation_volume_Å3": {"HSE06": -11.7, "DD-r²SCAN": -11.3, "r²SCAN": -11.2}, "relaxation_volume_with_the_Fermi_level_at_the_conduction_band_Å3": {"HSE06": -8.8, "DD-r²SCAN": -8.6, "r²SCAN": -8.4}, "slopes_of_the_formation_energy": {"meV_per_%_of_biaxial_strain": {"(0 0 1)": {"HSE06": 235, "DD-r²SCAN": 232, "r²SCAN": 226}, "(0 1 0), (1 0 0)": {"HSE06": 17, "DD-r²SCAN": 16, "r²SCAN": 16}}, "meV_per_%_of_strain_under_uniaxial_stress": {"[1 1 0]": {"HSE06": 52, "DD-r²SCAN": 49, "r²SCAN": 47}, "[1 -1 0]": {"HSE06": 168, "DD-r²SCAN": 168, "r²SCAN": 164}, "[1 0 -1], [0 1 1], [1 0 1], [0 1 -1]": {"HSE06": 8, "DD-r²SCAN": 8, "r²SCAN": 8}}}}], "levels": [{"transition": "(+1/0)", "notes": ["In r²SCAN it lies outside the gap."], "above_the_valence_band_eV": {"HSE06": 0.03, "DD-r²SCAN": 0.03, "r²SCAN": -0.13}, "growth_of_its_distance_from_the_valence_band_meV_per_GPa": {"HSE06": -70, "DD-r²SCAN": -59, "r²SCAN": -53}, "growth_of_its_distance_from_the_conduction_band_meV_per_GPa": {"HSE06": 52, "DD-r²SCAN": 42, "r²SCAN": 35}}, {"transition": "(0/-1)", "above_the_valence_band_eV": {"HSE06": 0.9, "DD-r²SCAN": 0.82, "r²SCAN": 0.64}, "growth_of_its_distance_from_the_valence_band_meV_per_GPa": {"HSE06": 26, "DD-r²SCAN": 18, "r²SCAN": 13}, "growth_of_its_distance_from_the_conduction_band_meV_per_GPa": {"HSE06": -43, "DD-r²SCAN": -35, "r²SCAN": -30}}], "agreement_of_the_methods": "Each of the defect's volumes and slopes has 3 methods. Of the 23 that aren't close to zero, they agree on every sign, and their range is a median 8% of the largest size. They agree on the order of the charges' volumes.", "series_in_HSE06": {"hydrostatic_pressure": {"volume_change_%": [-1.5, 0.0, 1.5], "pressure_GPa": [1.52, 0.0, -1.42], "band_gap_eV": [1.109, 1.136, 1.162], "charge_+1": {"change_in_formation_energy_meV": [-48, 0, 36], "the_same_at_the_conduction_band_meV": [-75, 0, 61], "mean_distance_from_O_to_its_2_nearest_Si_Å": [1.703, 1.703, 1.704]}, "charge_0": {"change_in_formation_energy_meV": [-156, 0, 132], "mean_distance_from_O_to_its_2_nearest_Si_Å": [1.686, 1.687, 1.689]}, "charge_-1": {"change_in_formation_energy_meV": [-117, 0, 100], "mean_distance_from_O_to_its_2_nearest_Si_Å": [1.668, 1.671, 1.673]}, "(+1/0)_above_the_valence_band_eV": [-0.075, 0.034, 0.131], "notes": ["At -1.5%, (+1/0) lies in the valence band, so the charge +1 isn't stable in the gap there, though the supercell holds it."], "(0/-1)_above_the_valence_band_eV": [0.943, 0.904, 0.871]}, "biaxial_strain_on_(0 0 1)_unless_another_is_named": {"strain_%": [-2.0, -1.0, 0.0, 1.0, 2.0], "stress_GPa": [-3.92, -1.9, 0.0, 1.8, 3.49], "volume_change_per_unit_strain": 1.26, "band_gap_eV": [0.89, 1.015, 1.136, 0.965, 0.8], "rise_of_the_valence_top_beyond_its_mean_slope_meV": [97, 46, 0, 86, 169], "what_spin–orbit_coupling_would_add_to_that_rise_meV": [0, 0, 0, -14, -15], "charge_+1": {"plane": ["(0 0 1)", "(0 0 1)", null, "(0 1 0)", "(0 1 0)"], "change_in_formation_energy_meV": [-254, -111, 0, 55, 84], "the_same_at_the_conduction_band_meV": [-500, -232, 0, -116, -252], "mean_distance_from_O_to_its_2_nearest_Si_Å": [1.694, 1.699, 1.703, 1.702, 1.702]}, "charge_0": {"plane": ["(0 0 1)", "(0 0 1)", null, "(0 1 0)", "(0 1 0)"], "change_in_formation_energy_meV": [-787, -372, 0, 1, -11], "mean_distance_from_O_to_its_2_nearest_Si_Å": [1.68, 1.684, 1.687, 1.688, 1.689]}, "charge_-1": {"plane": ["(0 0 1)", "(0 0 1)", null, "(0 1 0)", "(0 1 0)"], "change_in_formation_energy_meV": [-659, -304, 0, -78, -174], "mean_distance_from_O_to_its_2_nearest_Si_Å": [1.666, 1.668, 1.671, 1.673, 1.675]}, "(+1/0)_above_the_valence_band_eV": [-0.499, -0.227, 0.034, -0.019, -0.062], "notes": ["At -2%, -1%, +1% and +2%, (+1/0) lies in the valence band, so the charge +1 isn't stable in the gap there, though the supercell holds it.", "At -2%, (0/-1) lies in the conduction band, so the charge -1 isn't stable in the gap there, though the supercell holds it."], "(0/-1)_above_the_valence_band_eV": [1.031, 0.972, 0.904, 0.824, 0.741]}, "uniaxial_stress_along_[1 1 0]_unless_another_is_named": {"strain_%": [-1.0, 0.0, 1.0], "stress_GPa": [-1.76, 0.0, 1.7], "volume_change_per_unit_strain": 0.59, "band_gap_eV": [1.027, 1.136, 1.048], "rise_of_the_valence_top_beyond_its_mean_slope_meV": [74, 0, 40], "what_spin–orbit_coupling_would_add_to_that_rise_meV": [-13, 0, -5], "charge_+1": {"direction": ["[1 1 0]", null, "[1 0 1]"], "change_in_formation_energy_meV": [-54, 0, 19], "the_same_at_the_conduction_band_meV": [-164, 0, -69], "mean_distance_from_O_to_its_2_nearest_Si_Å": [1.7, 1.703, 1.703]}, "charge_0": {"direction": ["[1 -1 0]", null, "[1 0 -1]"], "change_in_formation_energy_meV": [-186, 0, -1], "mean_distance_from_O_to_its_2_nearest_Si_Å": [1.689, 1.687, 1.688]}, "charge_-1": {"direction": ["[1 -1 0]", null, "[1 0 -1]"], "change_in_formation_energy_meV": [-246, 0, -38], "mean_distance_from_O_to_its_2_nearest_Si_Å": [1.667, 1.671, 1.671]}, "(+1/0)_above_the_valence_band_eV": [-0.098, 0.034, 0.015], "notes": ["At -1%, (+1/0) lies in the valence band, so the charge +1 isn't stable in the gap there, though the supercell holds it."], "(0/-1)_above_the_valence_band_eV": [0.844, 0.904, 0.866]}}, "run_times": ["r²SCAN relaxation and search for lower states of the perfect supercell, in the DFT code (256 atoms): 229 s on 16 vCPUs (AMD EPYC).", "r²SCAN relaxation, in the DFT code, 4 runs (256 atoms): 131 to 276 s each on 16 vCPUs (AMD EPYC).", "HSE06 relaxation and search for lower states of the perfect supercell, in the DFT code (256 atoms): 48 s on one H200.", "HSE06 relaxation and search for lower states, in the DFT code, 3 runs (256 atoms): 51 to 95 s each on one H200.", "HSE06 relaxations and searches for lower states under strain of the perfect supercell, in the DFT code, 7 runs (256 atoms): 78 to 147 s each on one H200.", "HSE06 relaxations and searches for lower states under strain, in the DFT code (256 atoms): 432 s on one H100.", "r²SCAN relaxation, in the DFT code, 2 runs (256 atoms): 204 to 245 s each on 8 vCPUs (AMD EPYC, Intel Xeon).", "HSE06 relaxations and searches for lower states under strain, in the DFT code, 2 runs (256 atoms): 369 to 375 s each on one H200.", "DD-r²SCAN relaxation and search for lower states of the perfect supercell, in the DFT code (256 atoms): 62 s on one H200.", "DD-r²SCAN relaxation and search for lower states, in the DFT code, 3 runs (256 atoms): 67 to 89 s each on one H200.", "r²SCAN relaxation and search for lower states, in the DFT code, 3 runs (256 atoms): 266 to 458 s each on 16 vCPUs (AMD EPYC)."]}